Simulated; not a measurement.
{"reaction": "SiBr4 + GeH2 → GeH2BrSiBr3", "what": "Insertion in the gas: GeH2 inserts into the Si–Br bond.", "about": "One reaction of two uncharged molecules in the gas. The first is a precursor for atomic layer or chemical vapour deposition, a fragment of one or the product of its earlier exchanges, and the other a co-reactant, etchant, by-product or radical that it may meet. Such reactions run where doses overlap, and are only analogues of those on a surface. The reaction was listed by rule, so the same pair may react faster in another way, and its molecules may never have been made. Each is taken as a monomer, though some, such as BH3 and many of Al's, dimerise. Formulas show which atoms are joined, and no multiple bonds.", "method": {"program": "PySCF 2.15.1, in Gaussian basis sets with density fitting. Elements beyond Kr have scalar-relativistic core potentials, and lighter ones no relativity.", "search": "The learned potential OrbMol-v2 searched each molecule's shapes, conformers and spins. It sought the path from random guesses with the bonds half made, and by drawing the free molecules together, and followed each saddle down on both sides. Isomers of one complex are taken to interconvert freely.", "structures": "The lowest few forms of each molecule and the lowest path's saddles were relaxed in ωB97X-D3(BJ), in def2-TZVP with def2-SVP on C and H. So were that path's intermediates, and the reactants' complex and the deepest one where the potential binds them by over 34 kJ/mol, in one whole spin. That functional also gave the harmonic vibrations (by finite differences), the dipoles, the Mayer bond orders and the Hirshfeld charges, whose free atoms are spherical, spin-restricted Hartree–Fock ones.", "energies": "Single points on those structures in def2-TZVPD, with no counterpoise correction. ωB97M-V is the main method, and each molecule has the spin that is lowest in it. Open shells are unrestricted, and so is a singlet saddle, pair's complex or molecule with a partly filled d shell, where ωB97X-D3(BJ) finds that lower. Those states were tested for stability only in that functional, from which the others start. The d⁰ molecules of Cr, Ru and Os were tested too, unless a doubt says otherwise, but are taken as open shells only where all four functionals prefer that by 8 kJ/mol or more, since exact exchange favours it. Other singlet molecules are restricted and untested. r²SCAN has no exact exchange, and usually puts barriers too low. Spin–orbit coupling is left out, but for the levels of free O, OH and halogen atoms, which are from separate first-order PBE0 runs in our DFT code.", "CCSD(T)": "On restricted Hartree–Fock orbitals with a frozen core, in def2-TZVPP, plus MP2's change on going to def2-QZVPP. It isn't extrapolated to a complete basis. Transition metals' outer s and p shells, and the d shells of Ga to Br and In to I, are correlated in these valence bases with no counterpoise correction, which overbinds their saddles and complexes (by up to 26 kJ/mol, or 39%, in a few tests in MP2).", "thermal_terms": "Ideal gases at 1 bar, of rigid rotors with unscaled harmonic vibrations, each in one conformer. The entropy of modes under about 100 cm⁻¹ is damped by Grimme's formula. All the methods share these terms.", "rates": "Transition-state theory from the free reactants over each saddle, with Eckart's tunnelling. That is in series with their meeting, as hard spheres 5 Å across, and with the products' parting, by detailed balance with such a meeting (or for a single product, with its falling apart at kT/h). They're forward rates, in the limit of high pressure, with any complex in a steady state. An error of 10 kJ/mol changes one eightfold at 300 °C. The shared entropies' error can be tenfold too, and isn't in the spread."}, "known_errors": ["Against measurements on small molecules, ωB97M-V missed three of our five marks. Its reaction enthalpies are off by 7 kJ/mol on average (8%) in 27 cases with no transition metal, which passed, and by 20 (24%) in 14 with one, which missed. Its 16 rates of abstraction are off threefold on average, which passed. Its 12 other rates are off twentyfold, and their changes between like cases by 106%, which missed. The worst are its only two of transition metals: Ti(NMe2)4 with NH3 is ten million times too slow, for no known reason, and Fe(CO)4 with H2, which changes spin, 20,000 times too fast. Its 20 activation energies are off by 7 kJ/mol (42%), which missed. In that order CCSD(T), which lacks that Ti case, is off by 6%, 16%, elevenfold, eightfold and 21%. Four more cases have no calculated rate. Nearly all the rates are of silanes and germanes, and none is of Mo, W, Ru, Rh or Ir, nor of an exchange between centres, a silylation, an addition to an oxo or a transfer of O.", "In 47 random cases with a rate, most of them small, a separate search from other random starts gave one over ten times higher in 1 (2%), by 300,000 times, and over ten times lower in 2.", "DFT refines only the potential's lowest saddle for a stage, unless that fails. "], "molecules": {"SiBr4": {"spin": "singlet", "reacting_bonds": ["Si–Br 2.18 Å, order 1.26"], "charges_e": ["Si +0.25"], "dipole_D": 0.01, "symmetry_number": 12}, "GeH2": {"spin": "singlet", "dipole_D": 0.05, "symmetry_number": 2}, "GeH2BrSiBr3": {"spin": "singlet", "reacting_bonds": ["Si–Ge 2.35 Å, order 0.93", "Ge–Br 2.30 Å, order 1.01"], "charges_e": ["Si +0.19", "Ge +0.22"], "dipole_D": 1.52, "symmetry_number": 1}}, "the_parted_bond_in_the_product": "Si–Br 3.68 Å, order 0.04", "reaction_enthalpy_at_298_K_kJ_mol": {"ωB97M-V": -165.8, "PW6B95-D3(BJ)": -174.5, "PBE0-D3(BJ)": -191.1, "r²SCAN-D4": -191.4, "CCSD(T)": -177.2, "range": "25.6 kJ/mol, 14% of their mean size", "signs": "agree"}, "of_which_zero_point_kJ_mol": 14.3, "reaction_entropy_at_298_K_J_mol_K": -140.5, "ωB97M-V_reaction_free_energy_at_1_bar_kJ_mol": {"100 °C": -112.5, "200 °C": -97.3, "300 °C": -82.1, "400 °C": -66.9}, "paths": [{"whole_spin": "singlet", "tries": 192, "path": "The lowest found. A lower one may exist.", "stages": [{"saddle_between": "the reactants' complex and the product, by descents in DFT", "imaginary_mode_cm-1": "147i", "enthalpy_over_the_free_reactants_at_298_K_kJ_mol": {"ωB97M-V": 0.3, "PW6B95-D3(BJ)": -13.5, "PBE0-D3(BJ)": -20.3, "r²SCAN-D4": -19.0, "CCSD(T)": -1.3, "range": "20.6 kJ/mol, 189% of their mean size", "signs": "too near zero to tell"}, "of_which_zero_point_kJ_mol": 8.0, "entropy_at_298_K_J_mol_K": -151.4, "parting": ["Si–Br 2.27 Å, order 1.00"], "forming": ["Si–Ge 2.79 Å, order 0.44", "Ge–Br 2.64 Å, order 0.43"], "charge_on_the_first_reactants_atoms_e": 0.04, "structure_Å": "Br 0.00 0.00 0.00; Si -1.58 -1.38 0.74; Br -3.40 -0.42 -0.02; Br -0.91 -3.25 -0.36; Br -1.20 -1.35 2.90; Ge -3.05 -3.73 1.10; H -2.43 -5.00 1.78; H -3.83 -4.40 -0.09"}]}], "rates": {"°C": [100, 200, 300, 400], "log10_rate_constant_cm3_per_molecule_and_s": {"ωB97M-V": [-14.4, -14.3, -14.1, -14.0], "PW6B95-D3(BJ)": [-12.5, -12.7, -12.9, -12.9], "PBE0-D3(BJ)": [-11.5, -12.0, -12.2, -12.4], "r²SCAN-D4": [-11.7, -12.1, -12.4, -12.5], "CCSD(T)": [-14.2, -14.1, -14.0, -13.9], "range": [2.9, 2.3, 1.9, 1.6]}, "ωB97M-V_log10_chance_per_collision": [-4.9, -4.8, -4.7, -4.6], "ωB97M-V_limited_at_300_°C_by": "a saddle", "ωB97M-V_tunnelling_factor_at_the_highest_saddle": [1.0, 1.0, 1.0, 1.0]}, "doubts": ["A single product has to lose its energy in collisions, so at a reactor's low pressure the rate can be far lower, or the product may fall apart in another way.", "Some of these results are doubtful; see the notes after them."], "notes_on_the_results": {"doubts": ["Its highest saddle lies below the free reactants in electronic energy, where transition-state theory overstates the rate. No barrier was sought on the way into the complex before it."]}, "run_times": ["search over shapes, conformers and spins, with the learned potential OrbMol-v2, 3 runs (3 to 8 atoms): 9 to 24 s each on 4 vCPUs (AMD EPYC, Intel Xeon).", "ωB97X-D3(BJ) relaxations and vibrations, and single points in four functionals, in PySCF, 2 runs (5 to 8 atoms): 312 to 931 s each on 8 vCPUs (AMD EPYC).", "ωB97X-D3(BJ) relaxations and vibrations, and single points in four functionals, in PySCF (3 atoms): 19 s on 4 vCPUs (AMD EPYC).", "search for a reaction's path, with the learned potential OrbMol-v2, 2 runs (8 atoms): 99 to 209 s each on 16 vCPUs (AMD EPYC).", "ωB97X-D3(BJ) saddle search and vibrations, and single points in four functionals, in PySCF (8 atoms): 3,057 s on 8 vCPUs (AMD EPYC).", "CCSD(T) in a triple-zeta basis, and MP2 in that and a quadruple-zeta one, in PySCF, 2 runs (8 atoms): 1,741 to 2,391 s each on 32 vCPUs (AMD EPYC, Intel Xeon).", "CCSD(T) in a triple-zeta basis, and MP2 in that and a quadruple-zeta one, in PySCF (5 atoms): 351 s on 16 vCPUs (AMD EPYC).", "CCSD(T) in a triple-zeta basis, and MP2 in that and a quadruple-zeta one, in PySCF (3 atoms): 7 s on 4 vCPUs (AMD EPYC)."]}